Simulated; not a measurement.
{"formula": "MgRh3Ga2", "space_group": "P-3m1", "property": "Bader charges", "method": {"name": "r²SCAN, with Bader's analysis of the density", "program": "our DFT code", "known_error": "In our tests on over 100 crystals, our DFT code's and VASP's mean charges of an element differed by 0.01 e in the median, and by about 0.3 e at most, in perchlorates, where our DFT code's match a calculation with all the electrons."}, "notes": ["Sites are numbered by element in the order of the structure's list, and are given only where an element's atoms differ by 0.05 e or more.", "A Bader charge is not an oxidation state: in a salt it's usually smaller, and in an alloy it also counts how the atoms share the space.", "Our own script averages the atoms' charges, and gives any maximum of the density on a bond between two like atoms of a non-metal or metalloid to those atoms.", "Electrons between the atoms, as in an electride, count as an atom's unless the density has a maximum there."], "structure": {"cell": {"a": 4.27, "c": 5.216}, "sites": [["Mg", "1a", 0, 0, 0], ["Rh", "1b", 0, 0, 0.5], ["Rh", "2d", "1/3", "2/3", 0.1818], ["Ga", "2d", "1/3", "2/3", 0.6812]], "relaxed_in": "r²SCAN", "starting_structure": "a guess, made by putting other elements into another crystal's structure, and relaxing or resizing it with learned potentials"}, "values": {"mean_charges_e": {"Mg": 1.61, "Rh": -0.89, "Ga": 0.53}, "charges_of_unlike_sites_e": {"Rh1": -0.79, "Rh2": -0.94}, "mean_basin_volumes_Å3": {"Mg": 4.8, "Rh": 18.1, "Ga": 11.6}}, "ground_state": {"method": "r²SCAN", "program": "our DFT code", "energy_above_hull_meV_per_atom": 0, "magnetic_order": "none"}, "repeats": [{"of": "Bader's analysis", "report": ["The program critic2 divided VASP's r²SCAN density of our DFT code's structure among the atoms by Bader's method.", "Bader charges, in e, as each element's mean: Mg +1.56, Rh −0.87 and Ga +0.52.", "Where an element's atoms differ, their charges by site are: Rh1 −0.77 and Rh2 −0.92."]}], "run_times": {"this_property": ["Our DFT code, r²SCAN single point with Bader charges (6 atoms, 1,152 k-points): 16 s on 4 vCPUs (AMD EPYC)."]}}